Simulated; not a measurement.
{"material": "amorphous Ge₃₂Sb₁₃Ga₆Se₄₉", "family": "chalcogenide glasses", "design": {"Ge": 32, "As": 0, "Sb": 13, "Si": 0, "Ga": 6, "chalcogens": {"Se": 100}}, "nominal_atomic_percent": {"Ge": 32, "Sb": 13, "Ga": 6, "Se": 49.0}, "method": "One small cell of this glass, which a learned potential quenched from the melt. r²SCAN-D3 in the DFT code relaxed the atoms without spin, in a cell whose volume the potential had set, and HSE06 was run on the result. A gap lies between a cell's highest filled and lowest empty levels at Γ. The gap without tail states leaves about four orbitals per hundred atoms out of each band. The formation energy is from the elements' crystals, with no correction. The quench is many orders of magnitude faster than any real melt's, and the glass has no hydrogen or pores, so a deposited film may be denser or lighter. This composition may crystallise or unmix when it is really melted. In tests r²SCAN-D3 lowered the potential's resting cells by 20 to 75 meV/atom, so the potential's structures are approximate.", "check_against_measurements": "None of these values has been checked against measurements.", "atoms_in_the_cell": {"Ga": 5, "Ge": 26, "Sb": 11, "Se": 40}, "shows_crystalline_order": false, "formation_energy_ev_per_atom": -0.162, "r2scan_gap_ev": 0.704, "r2scan_gap_without_tail_states_ev": 1.365, "hse06_gap_ev": 0.989, "hse06_gap_without_tail_states_ev": 1.709, "relaxation": {"converged": true, "steps": 17, "energy_change_ev": -3.316, "largest_force_left_ev_per_angstrom": 0.058}, "structure_from_the_learned_potential": {"cubic_cell_side_angstrom": 13.184, "positions_angstrom": {"Ga": [[7.642, 8.894, 6.254], [9.404, 10.52, 0.351], [4.745, 0.655, 8.774], [11.021, 10.972, 7.373], [6.102, 9.448, 13.038]], "Ge": [[4.438, 8.509, 11.433], [8.237, 0.353, 6.834], [1.099, 2.469, 12.268], [1.371, 3.722, 4.685], [9.761, 3.977, 12.633], [1.149, 0.628, 3.823], [5.984, 5.046, 4.944], [3.858, 1.686, 6.667], [9.602, 4.081, 3.312], [3.17, 5.15, 9.682], [6.951, 6.547, 6.767], [6.609, 3.918, 1.278], [3.692, 2.292, 12.95], [0.662, 13.116, 9.054], [6.806, 4.037, 10.392], [9.583, 12.99, 3.433], [11.015, 7.438, 3.852], [3.43, 11.977, 12.015], [3.617, 11.039, 5.018], [6.06, 10.869, 6.599], [10.417, 7.371, 8.736], [2.92, 6.806, 6.2], [9.497, 3.517, 8.243], [13.072, 6.055, 11.072], [12.923, 5.075, 1.585], [10.419, 10.614, 3.854]], "Sb": [[10.86, 7.528, 11.348], [11.784, 10.179, 1.54], [4.364, 9.387, 8.628], [12.252, 3.472, 7.867], [6.983, 0.421, 12.848], [12.372, 6.311, 7.195], [12.25, 10.076, 11.408], [11.06, 0.569, 12.511], [3.074, 8.775, 1.873], [3.871, 4.712, 0.944], [5.367, 2.375, 4.539]], "Se": [[0.38, 0.126, 11.651], [1.926, 10.683, 3.16], [10.545, 0.137, 7.28], [8.468, 5.814, 8.642], [8.756, 8.84, 3.992], [10.606, 5.826, 1.691], [2.456, 9.577, 12.406], [7.597, 5.247, 12.564], [9.259, 9.435, 8.123], [7.486, 5.487, 3.016], [4.422, 6.755, 4.257], [2.943, 2.617, 3.203], [5.955, 11.442, 11.574], [8.258, 8.491, 0.013], [5.019, 2.069, 10.844], [6.888, 12.462, 8.519], [12.101, 10.088, 5.447], [0.953, 6.377, 0.019], [10.02, 11.551, 11.313], [7.356, 12.453, 4.929], [2.542, 9.377, 6.663], [12.65, 3.731, 10.573], [5.329, 9.945, 2.047], [4.337, 6.079, 11.758], [2.28, 13.057, 6.0], [2.414, 3.656, 6.875], [0.717, 5.802, 3.688], [12.916, 2.739, 1.12], [8.81, 2.475, 1.269], [11.966, 12.769, 1.594], [8.796, 2.491, 10.364], [7.87, 2.685, 6.562], [1.375, 6.902, 9.41], [12.976, 10.684, 8.874], [8.036, 12.045, 1.661], [4.839, 6.729, 8.103], [10.287, 5.819, 5.526], [3.067, 12.095, 9.441], [4.887, 0.708, 1.178], [12.689, 2.296, 4.854]]}}, "structure_relaxed_by_dft": {"cubic_cell_side_angstrom": 13.184, "positions_angstrom": {"Ga": [[7.676, 8.952, 6.289], [9.477, 10.417, 0.461], [4.667, 0.615, 8.882], [10.989, 11.166, 7.433], [6.031, 9.274, 13.115]], "Ge": [[4.534, 8.395, 11.362], [7.912, 0.276, 6.955], [1.352, 2.776, 12.067], [1.439, 3.351, 4.553], [9.569, 4.242, 12.365], [0.802, 0.277, 4.08], [6.286, 4.937, 4.937], [3.825, 1.285, 6.574], [9.599, 3.943, 3.075], [2.929, 5.201, 9.455], [7.974, 6.436, 6.254], [6.377, 3.863, 1.321], [3.672, 2.049, 13.063], [0.796, 0.015, 9.136], [6.71, 3.963, 10.242], [9.39, 0.053, 3.346], [11.066, 7.59, 3.928], [3.477, 12.048, 12.328], [3.614, 11.026, 4.737], [5.663, 10.509, 6.891], [10.517, 7.493, 8.763], [3.067, 6.681, 5.941], [9.632, 3.531, 8.135], [12.994, 6.331, 11.201], [13.022, 5.137, 1.627], [10.435, 10.906, 3.88]], "Sb": [[10.757, 7.671, 11.4], [11.878, 10.305, 1.625], [3.907, 9.115, 8.626], [12.446, 3.769, 8.15], [7.09, 0.319, 12.922], [12.568, 6.518, 7.268], [12.271, 10.216, 11.516], [11.117, 0.74, 12.486], [2.894, 8.92, 1.838], [3.771, 4.684, 0.742], [5.679, 1.744, 4.667]], "Se": [[0.465, 0.333, 11.682], [1.824, 11.047, 2.826], [10.227, 0.276, 7.394], [8.636, 5.936, 8.624], [8.899, 8.996, 3.991], [10.735, 5.899, 1.82], [2.58, 9.57, 12.396], [7.201, 5.096, 12.433], [9.314, 9.56, 8.177], [7.605, 5.542, 2.888], [4.917, 6.841, 4.399], [2.636, 1.874, 3.16], [5.878, 11.393, 11.777], [8.252, 8.497, 13.026], [5.145, 2.0, 10.923], [6.666, 12.241, 8.614], [12.18, 10.553, 5.465], [0.883, 6.675, 0.133], [10.047, 11.625, 11.449], [7.2, 12.522, 4.889], [2.441, 9.105, 5.991], [12.454, 4.017, 10.779], [5.314, 9.619, 2.174], [4.117, 5.932, 11.575], [2.171, 12.702, 6.185], [2.818, 3.564, 6.516], [0.969, 5.576, 3.741], [13.098, 2.868, 0.953], [9.162, 2.519, 0.953], [11.861, 12.936, 1.617], [8.952, 2.639, 10.391], [7.225, 2.536, 6.686], [1.226, 7.118, 9.433], [12.891, 10.846, 8.97], [8.007, 11.914, 1.693], [4.575, 6.58, 8.098], [10.318, 5.858, 5.532], [3.046, 12.139, 9.733], [5.243, 0.811, 1.409], [12.626, 2.264, 5.082]]}}, "run_times": ["a learned potential's quench at 0.5 K/ps in LAMMPS, 4 melts to a run, 4 runs (400 atoms): 6,278 to 7,028 s each on 4 vCPUs (AMD EPYC).", "a learned potential's quench of 6 small cells in LAMMPS (82 atoms): 328 s on 4 vCPUs (AMD EPYC).", "r²SCAN-D3 relaxation, 6 runs (77 to 82 atoms): 137 to 348 s each on 16 vCPUs (AMD EPYC, Intel Xeon).", "r²SCAN-D3 single point, 6 runs (77 to 82 atoms): 13 to 20 s each on 16 vCPUs (AMD EPYC).", "HSE06 single point, 6 runs (77 to 82 atoms): 36 to 52 s each on 16 vCPUs (AMD EPYC)."]}